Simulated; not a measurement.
{"material": "R-3m SrSn₂As₂(0001) on F-43m ZnS(110)", "family": "metals on semiconductors and insulators", "design": {"substrate": "ZnS", "film": "SrSn2As2", "fit": 1}, "method": "One abrupt interface between two stoichiometric slabs in vacuum, at 0 K, with the film strained to the substrate. Indices are on the axes of each space group's standard setting. Each crystal was relaxed beforehand in r²SCAN+rVV10 in VASP. The learned potential PET-MAD ranked its faces and endings, and with D3 chose the arrangement, and but for magnetic metals and some other magnets set the film's thinning and inner displacements and each slab's far face, which DFT holds as they are. r²SCAN+rVV10 in our DFT code (PAW, 480 eV, dipole correction) relaxed up to 6 Å on each side of the interface, and the same atoms of each slab alone, for up to three pairs of endings. The values are those of the pair with the highest work of separation less the cost of its two cuts, which is the potential's less what the bare slabs gain in DFT. Band edges are those of the unstrained bulk crystals in HSE06, plus any spin–orbit shift from r²SCAN in VASP, lined up by the atoms' potentials in each slab's middle, and followed to the interface along any field there.", "check_against_measurements": {"summary": "The barriers were compared with published measurements on 249 pairs, whatever face was measured and with a pair's two barriers related by its measured gap, and were 0.45 eV off for electrons and 0.53 for holes (root mean square), with the largest misses on wide gaps. Their differences between two substrates under one metal beat predicting none, though for electrons only narrowly without the gaps of over 5 eV, but those between two metals on one substrate didn't: they were 0.44 eV off against 0.38, though 70% of those measured at 0.2 eV or more had the right sign. The works were compared with those of 62 pairs, mostly from liquid drops on ceramics or glass and then raised by 28% (the median by which the solid metals' calculated surface energies exceed their liquids' measured surface tensions), and were 0.76 J/m² too high on average, most of all on nitrides, SiC and diamond, and their differences were worse than predicting none (1.04 against 0.54 J/m²). The dipole is unchecked. Where two metals' barriers were calculated to differ by 0.65 eV or more, the measured difference was typically a third of that, so a ranking of metals is the calculation's, and may not hold in real contacts. The 25 electron barriers that were calculated at 0.6 eV or less, with 1.5 eV or more for holes, were 0.5 eV too low on average. About a fifth of the library was added after this comparison: most of its magnets, ordered alloys and semimetals, every crystal of over 24 atoms, and those with Pr, Nd or a noble gas. Eleven electron barriers with those metals, seven of them Cr's, were then 0.77 eV off, or 0.43 without Cr on BN, which was 2.2 eV too low. Three more were stopped unfinished.", "properties": {"electron barrier": {"bar": "missed, with an error in a change of substrate of 0.63 eV, against a bar of 0.40 and 1.31 for predicting no change", "least_change_taken_as_resolved": "0.65 eV"}, "hole barrier": {"bar": "missed, with an error in a change of substrate of 0.80 eV, against a bar of 0.40 and 1.71 for predicting no change", "least_change_taken_as_resolved": "0.8 eV"}}, "failed": {"a barrier's change between two metals on one substrate": "an error of 0.44 eV, against a bar of 0.40 and 0.38 for predicting no change", "work of separation": "an error in a change of 1.04 J/m², against a bar of 0.45 and 0.54 for predicting no change"}}, "known_limit": "Against measurements of liquid metals on crystals with a gap, this method's works of separation did worse than predicting no change. They are those of ideal, clean faces, and can be many times the measured ones, above all on diamond, SiC and nitrides. Our DFT code often warns that a k-mesh, which is shifted off Γ, lacks the crystal's symmetry. For 107 bulk crystals with that warning, the HSE06 gaps were within 0.1 eV of VASP's. Its effect on the slabs is untested.", "warnings": ["Nothing tests how far the two crystals would react in time, or whether this interface could be grown. Other faces, endings or oxygen contents can give very different values."], "caution": "Some of these results are doubtful; see the notes after them.", "substrate": {"formula": "ZnS", "space_group": "F-43m", "lattice_lengths_A": [5.37, 5.37, 5.37], "face": "(110)", "cells_in_the_ending": 1, "outer_planes_before_relaxing": "ZnS, ZnS at 1.9 Å", "on_the_relaxed_bare_face": "each element's outermost atom lies at a depth of 0.0 Å for S and 0.6 Å for Zn", "hse06_gap_eV": 3.4, "r2scan_rvv10_gap_without_spin_orbit_coupling_eV": 2.7, "spin_orbit_coupling_included": true, "bare_ionisation_energy_eV": 6.79, "bare_electron_affinity_eV": 3.39}, "film": {"formula": "SrSn2As2", "space_group": "R-3m", "lattice_lengths_A": [4.23, 4.23, 26.685], "face": "(0001)", "cells_in_the_ending": 1, "outer_planes_before_relaxing": "Sn, As at 1.4 Å", "on_the_relaxed_bare_face": "each element's outermost atom lies at a depth of 0.0 Å for Sn, 1.4 Å for As and 3.3 Å for Sr", "note": "The lattice lengths are the unstrained crystal's, and the bare levels the strained film's.", "bare_work_function_eV": 3.88}, "fit": "5 cells of SrSn₂As₂(0001) on 4 of ZnS(110), with [10-10] along [1-10], in 81.6 Å² and 130 atoms; the film is strained by +3.7% and +1.6% in the plane and −2.7% along its normal", "values": {"electron_barrier_eV": 1.26, "hole_barrier_eV": 2.14, "work_of_separation_J_per_m2": 0.37, "shortest_distance_across_A": 2.77, "interface_dipole_eV": -0.77}, "standard_errors": {"electron_barrier_eV": 0.11, "hole_barrier_eV": 0.11, "interface_dipole_eV": 0.11}, "definitions": {"electron_barrier_eV": "The substrate's conduction edge less the Fermi level.", "hole_barrier_eV": "The Fermi level less the substrate's valence edge.", "work_of_separation_J_per_m2": "The energy to part the interface into two relaxed slabs, with the film still strained.", "shortest_distance_across_A": "The shortest distance between an atom of the substrate and one of the film.", "interface_dipole_eV": "How far joining raises the film's levels against the substrate's, from where a common vacuum level puts them.", "standard_errors": "Rough allowances for tied endings, a field in a slab, charge in r²SCAN's bands or a semimetal's gap on the k-mesh. They aren't statistical, and leave out the method's own error."}, "search": ["the learned potential PET-MAD, with D3's dispersion, relaxed 32 placings, and has a work of separation of 0.41 J/m² for this one", "ZnS ends, before relaxing and in one cell of its face, in ZnS, ZnS at 1.9 Å", "SrSn₂As₂ ends, before relaxing and in one cell of its face, in Sn, As at 1.4 Å"], "other_endings": [], "bonding": "shortest distance across 2.77 Å (Sn–Zn, the film's atom first); contacts within 1.17 times their covalent radii and 0.7 Å of both atoms' shortest: Sn–Zn 2.5 per nm² at 2.77–2.91 Å", "structure": {"cell_A": [[-7.595, 0.0, 0.0], [-3.798, -10.741, 0.0], [0.0, 0.0, 48.0]], "symbols": "Zn S Zn S Zn S Zn S Zn S Zn S Zn S Zn S Zn S Zn S Zn S Zn S Zn S Zn S Zn S Zn S Zn S Zn S Zn S Zn S Zn S Zn S Zn S Zn S Zn S Zn S Zn S Zn S Zn S Zn S Zn S Zn S Zn S Zn S Zn S Zn S Zn S Zn S Zn S Zn S Sn As Sr As Sn Sn As Sr As Sn Sn As Sr As Sn Sn As Sr As Sn Sn As Sr As Sn Sn As Sr As Sn Sn As Sr As Sn Sn As Sr As Sn Sn As Sr As Sn Sn As Sr As Sn", "substrate_atoms": 80, "positions_from_the_learned_potential_A": [[-5.7, -2.3, 7.09], [-3.8, -1.25, 6.52], [-7.59, -5.37, 8.46], [-5.7, -4.03, 8.56], [-5.7, -2.67, 10.47], [-7.59, -1.32, 10.42], [-3.8, -0.0, 12.34], [-5.7, -4.03, 12.34], [-5.7, -2.69, 14.24], [-3.8, -1.34, 14.24], [-7.6, -5.37, 16.14], [-5.7, -4.03, 16.14], [-5.7, -2.69, 18.04], [-7.6, -1.34, 18.04], [-7.6, -5.35, 19.89], [-5.69, -4.02, 19.95], [-5.68, -2.68, 21.85], [-7.6, -1.34, 21.83], [-7.57, -5.04, 23.26], [-5.69, -3.93, 23.79], [-1.9, -2.3, 7.09], [-7.6, -1.25, 6.52], [-3.8, -5.37, 8.46], [-1.9, -4.03, 8.56], [-1.9, -2.67, 10.47], [-3.8, -1.32, 10.42], [-0.0, -0.0, 12.34], [-1.9, -4.03, 12.34], [-1.9, -2.69, 14.24], [-7.6, -1.34, 14.24], [-3.8, -5.37, 16.14], [-1.9, -4.03, 16.14], [-1.9, -2.69, 18.04], [-3.8, -1.34, 18.04], [-3.8, -5.4, 19.96], [-1.91, -4.03, 19.93], [-1.91, -2.69, 21.84], [-3.79, -1.34, 21.84], [-3.8, -5.22, 23.67], [-1.89, -3.96, 23.76], [-5.7, -7.67, 7.09], [-3.8, -6.62, 6.52], [-3.8, -0.0, 8.46], [-5.7, -9.4, 8.56], [-5.7, -8.05, 10.47], [-7.59, -6.69, 10.42], [-3.8, -5.37, 12.34], [-5.7, -9.4, 12.34], [-5.7, -8.06, 14.24], [-3.8, -6.71, 14.24], [-3.8, 0.0, 16.14], [-5.7, -9.4, 16.14], [-5.7, -8.06, 18.04], [-7.6, -6.71, 18.04], [-7.6, -10.74, 19.93], [-5.69, -9.4, 19.93], [-5.7, -8.08, 21.85], [-7.6, -6.73, 21.78], [-7.6, -10.7, 23.69], [-5.75, -9.32, 23.78], [-9.5, -7.67, 7.09], [-7.6, -6.62, 6.52], [-7.59, -0.0, 8.46], [-9.49, -9.4, 8.56], [-9.49, -8.05, 10.47], [-3.8, -6.69, 10.42], [-7.6, -5.37, 12.34], [-9.49, -9.4, 12.34], [-9.49, -8.06, 14.24], [-7.6, -6.71, 14.24], [0.0, 0.0, 16.14], [-9.49, -9.4, 16.14], [-9.49, -8.06, 18.04], [-3.8, -6.71, 18.04], [-11.39, -10.74, 19.92], [-9.49, -9.39, 19.95], [-9.49, -8.08, 21.88], [-3.8, -6.72, 21.89], [-3.81, -10.4, 23.38], [-9.46, -9.35, 23.81], [-7.59, -7.64, 41.48], [-5.06, -7.63, 40.13], [-6.33, -9.78, 38.24], [-7.6, -7.63, 36.31], [-8.86, -9.78, 34.99], [-6.35, -9.78, 32.82], [-7.61, -7.63, 31.51], [-5.11, -7.64, 29.58], [-6.42, -9.78, 27.69], [-7.64, -7.65, 26.26], [-3.79, -9.78, 41.48], [-8.85, -9.78, 40.13], [-6.33, -1.19, 38.24], [-3.8, -9.78, 36.31], [-1.27, -1.19, 34.99], [-6.35, -1.19, 32.82], [-3.81, -9.78, 31.51], [-8.88, -9.76, 29.62], [-6.26, -1.18, 27.74], [-3.84, -9.82, 26.42], [-7.59, -3.34, 41.48], [-5.06, -3.34, 40.13], [-6.33, -5.48, 38.24], [-7.6, -3.34, 36.31], [-8.86, -5.48, 34.99], [-6.35, -5.49, 32.82], [-7.61, -3.34, 31.51], [-5.08, -3.35, 29.59], [-6.36, -5.48, 27.64], [-7.59, -3.27, 26.28], [-3.79, -1.19, 41.48], [-1.26, -1.19, 40.13], [-2.53, -3.33, 38.24], [-3.8, -1.19, 36.31], [-5.07, -3.34, 34.99], [-2.55, -3.34, 32.82], [-3.81, -1.19, 31.51], [-1.3, -1.2, 29.58], [-2.63, -3.33, 27.59], [-3.85, -1.14, 26.35], [-3.79, -5.49, 41.48], [-8.85, -5.48, 40.13], [-10.12, -7.63, 38.24], [-3.8, -5.48, 36.31], [-5.07, -7.63, 34.99], [-10.15, -7.64, 32.82], [-3.81, -5.48, 31.51], [-8.88, -5.47, 29.57], [-10.15, -7.63, 27.69], [-3.86, -5.56, 26.42]], "relaxed_positions_A": [[-5.7, -2.3, 7.09], [-3.8, -1.25, 6.52], [-7.59, -5.37, 8.46], [-5.7, -4.03, 8.56], [-5.7, -2.67, 10.47], [-7.59, -1.32, 10.42], [-3.8, 0.0, 12.34], [-5.7, -4.03, 12.34], [-5.7, -2.69, 14.24], [-3.8, -1.34, 14.24], [-7.6, -5.37, 16.14], [-5.7, -4.03, 16.14], [-5.7, -2.69, 18.04], [-7.6, -1.34, 18.04], [-7.6, -5.35, 19.89], [-5.69, -4.02, 19.94], [-5.68, -2.67, 21.86], [-7.6, -1.34, 21.83], [-7.58, -5.05, 23.26], [-5.7, -3.93, 23.79], [-1.9, -2.3, 7.09], [-7.6, -1.25, 6.52], [-3.8, -5.37, 8.46], [-1.9, -4.03, 8.56], [-1.9, -2.67, 10.47], [-3.8, -1.32, 10.42], [0.0, 0.0, 12.34], [-1.9, -4.03, 12.34], [-1.9, -2.69, 14.24], [-7.6, -1.34, 14.24], [-3.8, -5.37, 16.14], [-1.9, -4.03, 16.14], [-1.9, -2.69, 18.04], [-3.8, -1.34, 18.04], [-3.8, -5.39, 19.96], [-1.91, -4.03, 19.93], [-1.91, -2.69, 21.85], [-3.79, -1.34, 21.84], [-3.8, -5.23, 23.66], [-1.89, -3.96, 23.76], [-5.7, -7.67, 7.09], [-3.8, -6.62, 6.52], [-3.8, -0.0, 8.46], [-5.7, -9.4, 8.56], [-5.7, -8.05, 10.47], [-7.59, -6.69, 10.42], [-3.8, -5.37, 12.34], [-5.7, -9.4, 12.34], [-5.7, -8.06, 14.24], [-3.8, -6.71, 14.24], [-3.8, 0.0, 16.14], [-5.7, -9.4, 16.14], [-5.7, -8.06, 18.04], [-7.6, -6.71, 18.04], [-7.6, -10.73, 19.94], [-5.69, -9.4, 19.93], [-5.7, -8.08, 21.85], [-7.59, -6.73, 21.77], [-7.6, -10.7, 23.68], [-5.75, -9.32, 23.78], [-9.5, -7.67, 7.09], [-7.6, -6.62, 6.52], [-7.59, -0.0, 8.46], [-9.49, -9.4, 8.56], [-9.49, -8.05, 10.47], [-3.8, -6.69, 10.42], [-7.6, -5.37, 12.34], [-9.49, -9.4, 12.34], [-9.49, -8.06, 14.24], [-7.6, -6.71, 14.24], [0.0, 0.0, 16.14], [-9.49, -9.4, 16.14], [-9.49, -8.06, 18.04], [-3.8, -6.71, 18.04], [-11.39, -10.74, 19.92], [-9.49, -9.39, 19.95], [-9.49, -8.07, 21.89], [-3.8, -6.72, 21.89], [-3.81, -10.4, 23.38], [-9.45, -9.34, 23.81], [-7.59, -7.63, 41.52], [-5.06, -7.62, 40.18], [-6.33, -9.77, 38.28], [-7.6, -7.62, 36.36], [-8.86, -9.77, 35.04], [-6.35, -9.78, 32.87], [-7.61, -7.62, 31.55], [-5.11, -7.63, 29.61], [-6.42, -9.77, 27.69], [-7.64, -7.64, 26.23], [-3.79, -9.77, 41.52], [-8.85, -9.77, 40.18], [-6.33, -1.18, 38.28], [-3.8, -9.77, 36.36], [-1.27, -1.18, 35.04], [-6.35, -1.18, 32.87], [-3.81, -9.77, 31.55], [-8.88, -9.76, 29.65], [-6.26, -1.17, 27.76], [-3.83, -9.82, 26.42], [-7.59, -3.33, 41.52], [-5.06, -3.33, 40.18], [-6.33, -5.47, 38.28], [-7.6, -3.33, 36.36], [-8.86, -5.47, 35.04], [-6.35, -5.48, 32.87], [-7.61, -3.33, 31.55], [-5.09, -3.34, 29.63], [-6.35, -5.47, 27.65], [-7.58, -3.26, 26.27], [-3.79, -1.18, 41.52], [-1.26, -1.18, 40.18], [-2.53, -3.33, 38.28], [-3.8, -1.18, 36.36], [-5.06, -3.33, 35.04], [-2.55, -3.33, 32.87], [-3.81, -1.18, 31.55], [-1.3, -1.19, 29.6], [-2.64, -3.33, 27.61], [-3.86, -1.15, 26.33], [-3.79, -5.48, 41.52], [-8.85, -5.48, 40.18], [-10.12, -7.62, 38.28], [-3.8, -5.48, 36.36], [-5.06, -7.62, 35.04], [-10.15, -7.63, 32.87], [-3.81, -5.47, 31.55], [-8.89, -5.46, 29.59], [-10.16, -7.64, 27.69], [-3.86, -5.56, 26.41]], "largest_force_eV_per_A": 0.023}, "notes_on_the_results": {"warnings": ["SrSn₂As₂ has few states at its Fermi level, which its faces, strain or doping can therefore move, and it's calculated without spin–orbit coupling. On this k-mesh its slab shows a gap of 0.21 eV, within which that level is unsure, and the standard errors allow half of it."]}, "run_times": ["structure search with the learned potential PET-MAD and D3 (130 atoms): 225 s on 16 vCPUs (AMD EPYC).", "r²SCAN+rVV10 potentials and edges of a bulk crystal in our DFT code (2 atoms): 4 s on 16 vCPUs (AMD EPYC).", "HSE06 band edges of a bulk crystal in our DFT code (2 atoms): 9 s on 16 vCPUs (Intel Xeon).", "r²SCAN+rVV10 relaxation of a slab in our DFT code, 3 runs (50 to 130 atoms): 57 to 188 s each on 16 vCPUs (AMD EPYC, Intel Xeon).", "r²SCAN+rVV10 single point of a slab in our DFT code (130 atoms): 599 s on 60 vCPUs (AMD EPYC).", "r²SCAN+rVV10 single point of a slab in our DFT code, 2 runs (50 to 80 atoms): 180 to 257 s each on 16 vCPUs (AMD EPYC, Intel Xeon)."]}